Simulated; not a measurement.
{"series": "Competing phases: perovskite CaTiO₃ with 1 La for Ca and 1 M for Ti in 8 formula units, with its cations in a quasi-random order, stress-free", "what_changes": "M", "about": "These values are gathered from the members' own records, and the series may have further members that aren't given here. A pair of members is compared in the methods that have both. The methods disagree on it if two put it in opposite orders, each by more than any stated margin, and it's otherwise too close to tell if one is within that margin. Signs are counted likewise. A percentage is null where the mean size is within the margin. Agreement between methods doesn't show that they're right.", "quantities": [{"quantity": "its energy over the compounds into which it could split, in meV per formula unit", "methods_and_checks": ["DFT in VASP at 0 K, in small ordered cells, from structures that the learned potential PET-MAD proposed. Each functional has its own relaxations, but for HSE06, which is on the r²SCAN+rVV10 structures. For such cells it has no check against measurements. A doped cell is one arrangement in one shape of cell, either of which can decide the sign of a change."], "members": [{"member": "Al", "r²SCAN+rVV10": 33.3, "PBEsol": 25.4, "LDA": 31.9, "HSE06": 24.3}, {"member": "Ga", "r²SCAN+rVV10": 16.3, "PBEsol": 8.0, "LDA": 13.3, "HSE06": 6.5}, {"member": "Sc", "r²SCAN+rVV10": 30.5, "PBEsol": 23.7, "LDA": 30.4, "HSE06": 21.1}], "agreement": {"margin": 1.5, "all methods": {"on_each_member's_sign": {"agree": 3, "disagree": 0}, "on_each_pair's_order": {"agree": 2, "disagree": 0, "too_close_to_tell": 1}}, "PBEsol against r²SCAN+rVV10": {"on_each_member's_sign": {"agree": 3, "disagree": 0}, "on_each_pair's_order": {"agree": 3, "disagree": 0}, "mean_difference": -7.67, "mean_absolute_difference_as_percent_of_the_mean_size": 28.7, "mean_absolute_difference_in_changes_between_members_as_percent_of_their_mean_size": 8.8}, "LDA against r²SCAN+rVV10": {"on_each_member's_sign": {"agree": 3, "disagree": 0}, "on_each_pair's_order": {"agree": 2, "disagree": 0, "too_close_to_tell": 1}, "mean_difference": -1.5, "mean_absolute_difference_as_percent_of_the_mean_size": 5.6, "mean_absolute_difference_in_changes_between_members_as_percent_of_their_mean_size": 17.1}, "HSE06 against r²SCAN+rVV10": {"on_each_member's_sign": {"agree": 3, "disagree": 0}, "on_each_pair's_order": {"agree": 3, "disagree": 0}, "mean_difference": -9.4, "mean_absolute_difference_as_percent_of_the_mean_size": 35.2, "mean_absolute_difference_in_changes_between_members_as_percent_of_their_mean_size": 4.7}}}]}